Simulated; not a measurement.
{"formula": "FrGdSe4", "space_group": "P4/nbm", "property": "magnetic ordering temperature, exchange couplings and magnons", "method": {"name": "r²SCAN+rVV10 fit to collinear orders' energies, with a classical Monte Carlo", "program": "The DFT code and UppASD 6.0.2", "known_error": "Our tests had too few crystals with such spins to give its error."}, "notes": ["The couplings are from the energies of collinear orders, with the relaxed crystal held. 13 runs were made, in cells of up to 24 atoms. The k-meshes have 32 to 64 points.", "The Curie–Weiss temperature is much rougher than an ordering temperature, and can have the wrong sign where couplings compete.", "A coupling's neighbours are the number of such pairs that an atom of its first site has, on average.", "With the same couplings, quantum spins S would have mean-field and Curie–Weiss temperatures (S + 1)/S times as large as these classical ones.", "The model leaves out the spins' dipolar energy, which matters where they order at a few kelvin.", "The values leave out spin–orbit coupling.", "The remaining notes are on the crystal's structure and ground state.", "Nearly all the compounds of Fr from which the hull is built are copies of like elements' compounds, so a missing competing phase is likelier than usual.", "r²SCAN+rVV10 can choose the wrong magnetic order, or give one to a crystal that really has none."], "caution": "Some of these results are doubtful; see the notes after them.", "structure": {"origin_choice": 2, "cell": {"a": 6.307, "c": 9.097}, "sites": [["Fr", "2a", 0.25, 0.25, 0], ["Gd", "2b", 0.25, 0.25, 0.5], ["Se", "8m", 0.1155, 0.8845, 0.3111]], "relaxed_in": "r²SCAN+rVV10", "starting_structure": "a guess, made by putting other elements into another crystal's structure, with its cell estimated from like compounds, by learned potentials and a fit to DFT's volumes"}, "values": {"neel_temperature_K": 2.2, "mean_field_temperature_K": 8.5, "curie_weiss_temperature_K": -16, "model_keeps_the_order": true, "magnon_bandwidth_meV": 0.59, "fastest_magnon_speed_km_per_s": 0.24, "mean_spins_with_what_they_induce_μB": {"Gd": 7.0}, "chief_couplings": [{"pair": "Gd–Gd", "distance_Å": 4.46, "neighbours": 4, "spins": "opposed", "J_meV": -0.78}, {"pair": "Gd–Gd", "distance_Å": 6.31, "neighbours": 4, "spins": "parallel", "J_meV": -0.2}, {"pair": "Gd–Gd", "distance_Å": 8.92, "neighbours": 4, "spins": "parallel", "J_meV": -0.04}]}, "ground_state": {"method": "r²SCAN+rVV10", "program": "dft", "energy_above_hull_meV_per_atom": 0, "magnetic_order": "antiferromagnetic"}, "notes_on_the_results": {"notes": ["They are fitted to E = −Σ J e·e over pairs of unit vectors, so a positive J favours parallel spins. There are 4 couplings, out to 9.1 Å, which take in those of longer bonds. Of the couplings, 1 is too small to tell from none, and taken as none. The fit misses the energies by 0.02 meV per spin, where those energies span 3.2 meV per spin.", "All of one atom's couplings add up to: Gd +2.20 meV. In such a sum each counts as positive where it favours this order. In the model, parallel spins lie 3.1 meV per spin above this order, with the structure held.", "In the model this order is stable against every small turn, so no spiral, canting or other order lies lower.", "In one direction its order has next to no stiffness, since its layers or chains are hardly coupled or since couplings cancel, and a lone layer or chain of such spins never quite orders. So the Monte Carlo's figure is only an estimate: the temperature at which the order spreads across the finite sample that was simulated, or across one of its layers. Whether and where the real crystal orders would depend on its anisotropy and on quantum fluctuations, which are left out.", "The magnons are from linear spin-wave theory without anisotropy. The long waves' speed in the slowest direction couldn't be settled.", "The remaining notes are on the crystal's structure and ground state.", "At its size, the gap in r²SCAN+rVV10 is typically 20 to 40% too narrow, by our tests, and can be under half the real one."]}, "run_times": {"this_property": ["r²SCAN+rVV10 single point, 2 runs (12 atoms, 64 k-points, spin-polarised): 2.5 to 4.6 min each on 4 vCPUs (Intel Xeon).", "r²SCAN+rVV10 single point, 12 runs (24 atoms, spin-polarised): from 26 s (32 k-points) to 6.2 min (36 k-points) on 16 vCPUs, summing to 37 min.", "r²SCAN+rVV10 single point, with its SCF unconverged (24 atoms, 36 k-points, spin-polarised): 7.8 min on 16 vCPUs (Intel Xeon).", "UppASD, classical Heisenberg Monte Carlo temperature scan with the model's ground state and spin waves (2 spins and 12 couplings per cell, supercells of some thousands of spins): 38 s on 16 vCPUs (AMD EPYC).", "Together these used 13 vCPU-hours."]}}